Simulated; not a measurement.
{"film": "amorphous In–Sc oxide (In:Sc = 5:1)", "defect": "an oxygen vacancy", "series": "Oxygen vacancies in amorphous In–Sc oxide (In:Sc = 5:1), from site to site", "method": "Plane-wave PAW DFT in our DFT code, at the one k-point (¼, ¼, ¼) and at the film's own fixed lattice. r²SCAN found the structures, with the middle of a smooth cutoff at 330 eV in the searches and then at 540 eV. HSE06, DD-PBE0 and HISS are single points at those structures, at 510 eV. DD-PBE0 has 1/ε∞ = 0.246 of exact exchange, by the film's calculated ε∞, and HISS is a double range-separated hybrid. An even number of electrons was relaxed without spin, and then tested for a lower magnetic state in r²SCAN, but in the hybrids only at saddles with a narrow gap. \"HSE06, relaxed\" is no single point, but has each structure converged again in HSE06. At each charge DFT relaxed starting structures about the site, and for a full shell that stayed there a learned potential proposed more. The lowest form at the site was taken, which needn't be the lowest in the cell. Where hops were searched, it then settled, step by step, into any lower minimum that it reaches with its electrons kept, either over less than 0.2 eV or, if that minimum is no hop away, by a way no higher than its lowest hop. Values are for the settled form unless they say otherwise. A vacancy lies at that O site of the perfect film which is left over when all O are matched to those by the least movement, so it can move while trapped electrons stay on some of the same metals. An ionised one often settles at another site, and its main level then includes that move. Annealing, which wasn't done, would let an ionised one find lower sites and the glass close up further about it, and so raise its levels. Where no other start held two electrons, some moved metals or an O by 1 to 3 Å to make room for them, and how fast such a form arises is unknown. A hop moves an O or H by over 1.5 Å to another site, or changes what an H is bonded to. It keeps any trapped electrons at every minimum and saddle on its way, and in r²SCAN has a barrier back of at least 0.15 eV. Its barrier is r²SCAN's highest saddle over the start, with no zero-point energy or correction for images. Where it has several, those within 0.1 eV of that one were tested too, and some lower ones, as where its prefactor is large. Its rate adds the waiting time over any of them that lengthens the wait by a quarter or more in some method. An untested one may still be the slowest. A rate is along that one way, and counts no time in any minimum but the start. A hop's end may fall further. A single hop may be undone, so these aren't the activation energies of diffusion. Climbing-image nudged elastic bands (NEBs) ran towards the likeliest neighbouring minima. A saddle was sought at each hump, and any that converged was relaxed down both sides, until saddles, or NEBs with no hump, joined the two ends, or a few rounds had run. The lowest hops found are given, with each sort of end in turn. Rates are from harmonic transition-state theory with quantum modes and no thermal expansion, times Skodje and Truhlar's tunnelling factor for a parabolic barrier. A prefactor is one saddle's rate divided by exp(−barrier/kT), so it includes the zero-point energy, which the barrier leaves out. Every method's rate has r²SCAN's prefactor, in which any other mode within 15 cm⁻¹ of zero counts as 15. The modes are the whole cell's, at the lower cutoff. Structures and charges are r²SCAN's. A metal counts as bonded to O and to H within 2.65 and 2.45 Å for In and 2.7 and 2.5 Å for Sc. A bond to O is broken or made if it passes that by 0.15 Å on both sides. Coordinates are in Å from the O, the vacant site, the H or the middle of two H.", "film's_making": "The film is modelled by 6 cubic and periodic cells of 150 atoms, with no surface and no hydrogen of their own. They're fully oxidised (In at +3, Sc at +3), so no cation dopes them, and they have no carriers. A learned potential cooled each from a melt, at 30 K/ps from 1,900 to 700 K, at no pressure. Its cations began mixed at random, and cells so small can't show whether they would separate. 2 more of this film's cells were dropped for beginning to crystallise. r²SCAN relaxed the cells to zero pressure, though a cube keeps a shear stress, mostly of 1 to 2 GPa, and aged them: it put a vacancy (neutral, and +2) or a proton at each O, or a hydride beside each metal atom, relaxed, undid that and relaxed again, and kept forms that were over 0.04 eV lower with no O–O or metal–metal bond. A wider search can still find lower ones. A sputtered or ALD film isn't made so, and its structure may differ.", "known_errors": "A random sample of defects was repeated, across some tens of amorphous oxides of In or Sn with various other cations. At the same structures, 55 r²SCAN barriers differed in VASP by 0.04 eV (root mean square; 5% of their mean). Against the RPA at the same structures, 227 barriers differed by 14% of their mean in r²SCAN, 8% in HSE06, 7% in DD-PBE0 and 18% in HISS (root mean squares). On average r²SCAN's were 7% lower, and HISS's 7% higher. The following tests are of the same methods in amorphous In–Ga–Zn oxides, and not in this film. At 34 sites r²SCAN's search was repeated with twice the effort and another seed. Of their 50 lowest barriers, 37 stayed within 0.05 eV. The rest moved by a median of 24%, and three several-fold, mostly as the defect began in another form. At the full cutoff and with opposite finite differences, 12 hops' r²SCAN prefactors moved by 0.08 of a decade (root mean square; 20%), but the harmonic approximation itself wasn't tested. Converged again in cells eight times as large, in r²SCAN at the lower cutoff, 61 barriers moved by 0.10 eV (root mean square; 12% of their mean), and most where the defect rearranges the film widely. Nine more had saddles whose filled level lay over r²SCAN's conduction edge or within 0.3 eV of it, and at least four of those ionised. Even with their electrons kept at the defect, the nine fell by 25% on average (17% in HSE06 at those structures), and two by over 75%. ", "lab_check": "Nothing that this method gives for defects in this film has been checked against measurements. Against six measured amorphous oxides with Sn or Mg, HSE06's gaps were on average 31% too narrow, and HISS's and DD-PBE0's 12 and 15% off (root mean squares). What follows is of the same method in oxides of In, Ga and Zn alone. We found no measured barrier or rate that is known to be this defect's, so these values are unchecked. Models of films' anneals and transistors' drift that were built on like calculations have missed their tests against measurements.", "cell": {"atoms": "In50 Sc10 O90", "side_Å": 12.51, "film's_density_g/cm³": 6.45}, "site": "cell 2, site 112 (In3Sc), an O that was chosen at random, apart from its cell's others, but its defect then led to a lower form of the cell, in which it needn't be a typical one", "charges": [{"charge": "+2", "start": {"vacant_O_site_in_the_perfect_film": {"its_metals_(and_how_many_O_each_has)": "In at 2.17 Å (5 O), In at 2.18 Å (6 O), In at 2.19 Å (5 O), Sc at 2.36 Å (7 O)", "Bader_charge_e": -1.31, "electron's_potential_energy_over_the_mean_at_O_eV": -0.05}}, "search": "13 relaxations at neighbouring places, 18 NEBs and 22 saddles", "hops": [{"hop": "the vacancy moves", "saddles_on_the_way": 1, "at_the_highest": "a rearrangement on the way", "film's_change": {"furthest_move": "O by 2.84 Å", "move_over_0.5_Å": "3 O", "bonds_broken": "5 In–O", "bonds_made": "5 In–O and 1 Sc–O"}, "saddle": {"its_unstable_mode_moves_most": "O", "moving_O's_metals": "In at 2.01 Å (5 O), In at 2.07 Å (6 O), In at 2.62 Å (6 O)", "atoms_within_3.5_Å_of_the_moving_O_xyz": "O 0.00 0.00 0.00; In 1.88 -0.40 -0.59; In -1.96 0.21 -0.64; In 0.36 2.56 -0.44; O -2.20 0.32 1.56; O 2.20 1.65 -0.13; In -1.27 -1.41 2.15; O -1.75 2.39 -0.39; O 0.05 2.54 1.75; O -1.54 -1.64 -2.14; O -1.20 -2.90 0.58; O 1.61 -2.53 -1.28; O 1.76 -0.15 -2.78; In -0.13 0.57 -3.26; In -0.34 -3.12 -1.28; In 1.61 1.47 2.60", "imaginary_wavenumber_cm⁻¹": 120}, "end": {"metals_about_the_emptied_site": "In3"}, "end_over_the_start_eV": {"r²SCAN": -0.63, "HSE06": -0.55, "DD-PBE0": -0.55, "HISS": -0.51, "HSE06, relaxed": -0.55}, "barrier_eV": {"r²SCAN": 0.45, "HSE06": 0.49, "DD-PBE0": 0.49, "HISS": 0.57, "HSE06, relaxed": 0.49}, "barrier's_range_across_methods": {"eV": 0.12, "percent_of_their_mean": 23}, "zero-point_change_eV": -0.03, "rates": {"100 °C": {"prefactor_THz": 36.0, "log10_of_the_rate_per_second": {"r²SCAN": 7.5, "HSE06": 6.9, "DD-PBE0": 6.9, "HISS": 5.9, "HSE06, relaxed": 6.9}, "range_in_decades": 1.6}, "250 °C": {"prefactor_THz": 33.0, "log10_of_the_rate_per_second": {"r²SCAN": 9.2, "HSE06": 8.8, "DD-PBE0": 8.8, "HISS": 8.0, "HSE06, relaxed": 8.8}, "range_in_decades": 1.1}, "400 °C": {"prefactor_THz": 32.0, "log10_of_the_rate_per_second": {"r²SCAN": 10.1, "HSE06": 9.8, "DD-PBE0": 9.8, "HISS": 9.3, "HSE06, relaxed": 9.8}, "range_in_decades": 0.9}}}, {"hop": "the vacancy moves", "saddles_on_the_way": 4, "film's_change": {"furthest_move": "O by 2.86 Å", "move_over_0.5_Å": "7 O", "bonds_broken": "5 In–O and 2 Sc–O", "bonds_made": "5 In–O and 1 Sc–O"}, "saddle": {"its_unstable_mode_moves_most": "O", "moving_O's_metals": "Sc at 2.02 Å (7 O), In at 2.09 Å (6 O)", "atoms_within_3.5_Å_of_the_moving_O_xyz": "O 0.00 0.00 0.00; Sc 0.46 -0.35 1.93; In 0.12 1.16 -1.74; O -1.78 -1.28 1.57; O 1.33 1.80 1.72; In 1.70 -1.55 -1.69; O -0.16 -0.83 -2.79; Sc -1.56 -2.62 0.06; In -2.98 0.21 0.76; O 2.08 0.45 -2.25; O 0.59 -3.01 -0.78; O -2.92 -1.14 -0.92; O 2.62 -1.75 1.44", "imaginary_wavenumber_cm⁻¹": 118}, "end": {"metals_about_the_emptied_site": "In2Sc2"}, "end_over_the_start_eV": {"r²SCAN": -0.25, "HSE06": -0.2, "DD-PBE0": -0.2, "HISS": -0.12}, "barrier_eV": {"r²SCAN": 0.56, "HSE06": 0.56, "DD-PBE0": 0.55, "HISS": 0.62, "HSE06, relaxed": 0.54}, "barrier's_range_across_methods": {"eV": 0.07, "percent_of_their_mean": 13}, "zero-point_change_eV": -0.01, "other_saddles_that_slow_it": [{"over_r²SCAN's_highest_eV": {"r²SCAN": -0.08, "HSE06": -0.11, "DD-PBE0": -0.11, "HISS": -0.15}, "imaginary_wavenumber_cm⁻¹": 78, "zero-point_change_eV": 0.01, "prefactor_THz": {"100 °C": 4.5, "250 °C": 4.9, "400 °C": 5.0}}], "rates": {"100 °C": {"prefactor_THz": 22.0, "log10_of_the_rate_per_second": {"r²SCAN": 5.6, "HSE06": 5.8, "DD-PBE0": 5.8, "HISS": 5.0, "HSE06, relaxed": 5.9}, "range_in_decades": 0.9}, "250 °C": {"prefactor_THz": 23.0, "log10_of_the_rate_per_second": {"r²SCAN": 7.7, "HSE06": 7.9, "DD-PBE0": 7.9, "HISS": 7.3, "HSE06, relaxed": 8.0}, "range_in_decades": 0.6}, "400 °C": {"prefactor_THz": 23.0, "log10_of_the_rate_per_second": {"r²SCAN": 8.8, "HSE06": 9.0, "DD-PBE0": 9.0, "HISS": 8.6, "HSE06, relaxed": 9.1}, "range_in_decades": 0.4}}, "notes": ["At the end, relaxing in HSE06 led to another structure, with a move of 1.4 Å, so that has no value.", "Its rates count the other saddle given too, while the barrier and the prefactor beside them are those of r²SCAN's highest alone. A height over it is from single points at both saddles, as the search left them, with spin tested only at a narrow gap. Relaxed HSE06 takes HSE06's."]}, {"hop": "the vacancy moves", "saddles_on_the_way": 2, "at_the_highest": "a rearrangement on the way", "film's_change": {"furthest_move": "O by 3.61 Å", "move_over_0.5_Å": "4 O", "bonds_broken": "4 In–O and 2 Sc–O", "bonds_made": "6 In–O and 1 Sc–O"}, "saddle": {"its_unstable_mode_moves_most": "O", "moving_O's_metals": "Sc at 2.04 Å (7 O), In at 2.07 Å (6 O), In at 2.44 Å (6 O)", "atoms_within_3.5_Å_of_the_moving_O_xyz": "O 0.00 0.00 0.00; Sc 0.79 -1.23 -1.43; In -1.28 1.20 1.10; O 2.11 -1.06 0.45; In 2.07 1.07 0.69; O -2.75 0.13 -0.45; Sc 0.77 -2.36 1.36; O 0.61 1.99 1.98; O -1.44 -1.80 -1.76; O 1.31 0.79 -2.54; O -0.77 2.92 -0.27; In -2.38 -2.01 0.15; O 0.49 -3.06 -0.50; In 0.13 2.44 -2.12; O -1.43 -2.22 1.98", "imaginary_wavenumber_cm⁻¹": 130}, "end": {"metals_about_the_emptied_site": "In2Sc2"}, "end_over_the_start_eV": {"r²SCAN": -0.89, "HSE06": -0.79, "DD-PBE0": -0.8, "HISS": -0.68, "HSE06, relaxed": -0.79}, "barrier_eV": {"r²SCAN": 0.67, "HSE06": 0.71, "DD-PBE0": 0.71, "HISS": 0.79, "HSE06, relaxed": 0.7}, "barrier's_range_across_methods": {"eV": 0.11, "percent_of_their_mean": 16}, "zero-point_change_eV": -0.03, "other_saddles_that_slow_it": [{"over_r²SCAN's_highest_eV": {"r²SCAN": 0.0, "HSE06": 0.12, "DD-PBE0": 0.12, "HISS": 0.24}, "imaginary_wavenumber_cm⁻¹": 139, "zero-point_change_eV": -0.07, "prefactor_THz": {"100 °C": 72.0, "250 °C": 53.0, "400 °C": 47.0}}], "rates": {"100 °C": {"prefactor_THz": 24.0, "log10_of_the_rate_per_second": {"r²SCAN": 4.2, "HSE06": 2.6, "DD-PBE0": 2.7, "HISS": -0.1, "HSE06, relaxed": 2.7}, "range_in_decades": 4.2}, "250 °C": {"prefactor_THz": 22.0, "log10_of_the_rate_per_second": {"r²SCAN": 6.7, "HSE06": 5.6, "DD-PBE0": 5.7, "HISS": 3.8, "HSE06, relaxed": 5.7}, "range_in_decades": 2.9}, "400 °C": {"prefactor_THz": 21.0, "log10_of_the_rate_per_second": {"r²SCAN": 8.1, "HSE06": 7.3, "DD-PBE0": 7.4, "HISS": 5.9, "HSE06, relaxed": 7.4}, "range_in_decades": 2.2}}, "notes": ["Its rates count the other saddle given too, while the barrier and the prefactor beside them are those of r²SCAN's highest alone. A height over it is from single points at both saddles, as the search left them, with spin tested only at a narrow gap. Relaxed HSE06 takes HSE06's."]}]}, {"charge": "0", "start": {"vacant_O_site_in_the_perfect_film": {"its_metals_(and_how_many_O_each_has)": "In at 2.17 Å (5 O), In at 2.18 Å (6 O), In at 2.19 Å (5 O), Sc at 2.36 Å (7 O)", "Bader_charge_e": -1.31, "electron's_potential_energy_over_the_mean_at_O_eV": -0.05}, "trapped_electrons": {"of_the_highest_filled_level": "In with 4 O has 23% (and gains 0.76 e), In with 4 O has 9% (and gains 0.28 e), In with 5 O has 7% (and gains 0.19 e)", "closest_of_those_metals": "In–In at 3.10 Å, against 3.75 in the perfect film"}}, "search": "14 relaxations at neighbouring places, 14 NEBs and 14 saddles", "ionising": "It can give electrons to the conduction band. In r²SCAN the lowest such way found has its top 0.17 eV over the start. That is only an upper bound, and has no rate, since the band lies well over its true edge at this k-point.", "hops": "None with a converged saddle and its electrons trapped all the way was found within about 3.5 eV, which doesn't show that there is none.", "notes": ["The search went on past any minimum in which its electrons stayed on the same two metals, or in the same lone pair of a Sn, Sb or Ge, and counted that as its own site."]}], "note_on_the_runs": "A run of rough relaxations has up to four, with the time of all and the steps of the longest.", "run_times": ["rough r²SCAN relaxations of a search, in our DFT code, 24 runs (149 atoms): 89 to 849 s each on 4 vCPUs (AMD EPYC, Intel Xeon).", "rough r²SCAN bands, with their saddles and descents, in our DFT code, 115 runs (149 atoms): 154 to 4,045 s each on 4 vCPUs (AMD EPYC, AMD EPYC 9755, Intel Xeon).", "r²SCAN saddle search and single point, in our DFT code, 4 runs (149 atoms): 322 to 638 s each on 8 vCPUs (AMD EPYC, AMD EPYC 9755).", "single points in HSE06, DD-PBE0, HISS, with the search for lower states, in our DFT code, 6 runs (149 atoms): 39 to 45 s each on one H100.", "HSE06 saddle search and single point, in our DFT code, 3 runs (149 atoms): 26 to 32 s each on one H100.", "r²SCAN relaxation and single point, in our DFT code, 3 runs (149 atoms): 280 to 306 s each on 8 vCPUs (AMD EPYC).", "HSE06 relaxation and single point, in our DFT code, 3 runs (149 atoms): 20 to 23 s each on one H100.", "the whole cell's rough r²SCAN force constants, by finite differences, in our DFT code, 7 runs (149 atoms): 143 to 193 s each on one H100.", "single points in r²SCAN, HSE06, DD-PBE0, HISS, with the search for lower states, in our DFT code, 5 runs (149 atoms): 42 to 50 s each on one H100."]}